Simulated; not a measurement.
{"material": "amorphous Al₅₂Si₂₇Mg₁₃Ti₈ oxide", "family": "silicate, aluminate and oxynitride glasses", "design": {"Al": 52, "Mg": 13, "Sr": 0, "La": 0, "Y": 0, "Sc": 0, "Ta": 0, "Ti": 8, "nitrogen": 0}, "nominal_atomic_percent": {"Al": 19.92, "Si": 10.35, "Mg": 4.98, "Ti": 3.06, "O": 61.69}, "method": "One small cell of this glass, which a learned potential quenched from the melt. r²SCAN in the DFT code relaxed the atoms without spin, in a cell whose volume the potential had set, and HSE06 was run on the result. A gap lies between a cell's highest filled and lowest empty levels at Γ, so tail and defect states count. The formation energy is from the elements' crystals and O₂ and N₂ molecules, with no correction. The quench is many orders of magnitude faster than any real melt's, and the glass has no hydrogen or pores, so a deposited film may be denser or lighter. This composition may crystallise or unmix when it is really melted.", "check_against_measurements": "None of these values has been checked against measurements.", "atoms_in_the_cell": {"Al": 16, "Mg": 4, "O": 48, "Si": 8, "Ti": 2}, "shows_crystalline_order": false, "formation_energy_ev_per_atom": -3.018, "r2scan_gap_ev": 2.852, "hse06_gap_ev": 4.332, "relaxation": {"converged": true, "steps": 5, "energy_change_ev": -0.097, "largest_force_left_ev_per_angstrom": 0.052}, "structure_from_the_learned_potential": {"cubic_cell_side_angstrom": 9.953, "positions_angstrom": {"Al": [[8.699, 2.212, 7.256], [2.317, 0.969, 9.506], [1.134, 3.265, 7.316], [2.188, 6.395, 2.862], [1.948, 3.966, 4.555], [4.732, 3.151, 0.792], [1.193, 0.935, 5.135], [0.663, 4.101, 1.477], [9.476, 5.477, 6.97], [7.074, 0.229, 9.109], [7.383, 9.887, 2.304], [7.987, 4.665, 2.852], [4.208, 1.836, 3.95], [2.466, 8.226, 0.411], [4.154, 4.272, 6.661], [4.722, 4.64, 3.458]], "Mg": [[5.355, 8.835, 6.261], [5.516, 6.939, 1.81], [7.444, 4.791, 9.841], [8.367, 2.337, 0.684]], "O": [[1.388, 4.681, 0.04], [0.63, 7.02, 6.759], [1.476, 4.662, 2.973], [6.611, 6.558, 0.169], [6.543, 7.486, 7.562], [4.452, 0.531, 2.803], [1.568, 7.125, 4.302], [8.527, 6.077, 8.517], [8.802, 4.262, 1.3], [3.931, 6.118, 2.774], [1.619, 7.261, 1.511], [2.694, 6.795, 9.044], [8.88, 6.093, 3.268], [6.34, 5.284, 2.941], [0.671, 0.525, 3.53], [4.158, 8.657, 0.907], [7.198, 2.035, 6.162], [4.73, 2.731, 7.253], [8.232, 3.328, 3.944], [0.558, 2.358, 1.493], [8.164, 1.558, 8.787], [8.858, 0.501, 1.55], [7.985, 8.732, 9.256], [3.61, 4.514, 4.965], [4.874, 0.749, 5.466], [3.958, 1.418, 0.31], [6.275, 0.278, 0.85], [6.472, 3.17, 0.527], [0.891, 4.39, 5.888], [2.478, 2.172, 4.655], [3.77, 7.847, 6.637], [5.928, 0.312, 7.75], [0.176, 1.794, 6.302], [5.594, 5.195, 6.775], [1.431, 9.261, 5.915], [5.621, 2.974, 4.401], [8.075, 5.863, 5.91], [4.167, 3.207, 2.486], [6.199, 7.363, 5.126], [9.35, 3.802, 7.747], [7.173, 0.907, 3.712], [1.716, 2.143, 8.482], [2.42, 9.271, 8.805], [1.579, 0.094, 0.971], [4.049, 4.545, 9.934], [7.018, 8.224, 2.657], [2.697, 4.538, 7.696], [9.104, 8.339, 4.871]], "Si": [[6.584, 6.35, 6.366], [0.48, 0.804, 1.976], [7.119, 2.313, 4.447], [5.588, 1.532, 6.702], [2.724, 5.135, 9.26], [4.64, 0.207, 1.262], [0.651, 7.918, 5.312], [7.469, 7.263, 8.93]], "Ti": [[2.312, 7.966, 7.473], [7.849, 7.282, 4.04]]}}, "structure_relaxed_by_dft": {"cubic_cell_side_angstrom": 9.953, "positions_angstrom": {"Al": [[8.701, 2.209, 7.252], [2.328, 0.981, 9.505], [1.131, 3.264, 7.303], [2.212, 6.418, 2.862], [1.957, 3.97, 4.544], [4.744, 3.162, 0.787], [1.183, 0.918, 5.127], [0.665, 4.124, 1.481], [9.437, 5.486, 6.968], [7.075, 0.235, 9.116], [7.406, 9.856, 2.306], [7.996, 4.663, 2.892], [4.203, 1.847, 3.928], [2.467, 8.236, 0.419], [4.161, 4.279, 6.649], [4.733, 4.648, 3.44]], "Mg": [[5.316, 8.822, 6.24], [5.538, 6.943, 1.832], [7.443, 4.827, 9.875], [8.379, 2.351, 0.692]], "O": [[1.382, 4.676, 0.022], [0.613, 7.004, 6.752], [1.503, 4.677, 2.963], [6.575, 6.57, 0.163], [6.524, 7.5, 7.559], [4.436, 0.529, 2.796], [1.611, 7.129, 4.321], [8.488, 6.084, 8.519], [8.806, 4.283, 1.329], [3.948, 6.122, 2.76], [1.626, 7.286, 1.527], [2.675, 6.786, 9.054], [8.891, 6.087, 3.324], [6.353, 5.271, 2.936], [0.667, 0.514, 3.517], [4.163, 8.662, 0.898], [7.196, 2.009, 6.164], [4.729, 2.73, 7.237], [8.229, 3.304, 3.956], [0.563, 2.373, 1.492], [8.172, 1.558, 8.789], [8.863, 0.517, 1.54], [7.966, 8.73, 9.258], [3.624, 4.511, 4.95], [4.866, 0.719, 5.48], [3.974, 1.423, 0.307], [6.284, 0.291, 0.867], [6.485, 3.186, 0.523], [0.882, 4.365, 5.866], [2.475, 2.162, 4.663], [3.722, 7.824, 6.653], [5.914, 0.32, 7.764], [0.176, 1.786, 6.304], [5.594, 5.206, 6.777], [1.435, 9.251, 5.924], [5.623, 2.942, 4.395], [8.047, 5.889, 5.896], [4.163, 3.211, 2.48], [6.175, 7.363, 5.117], [9.348, 3.804, 7.742], [7.195, 0.884, 3.71], [1.716, 2.139, 8.47], [2.435, 9.279, 8.796], [1.592, 0.107, 0.974], [4.057, 4.542, 9.917], [7.05, 8.196, 2.655], [2.686, 4.538, 7.675], [9.127, 8.332, 4.861]], "Si": [[6.56, 6.373, 6.362], [0.485, 0.82, 1.967], [7.112, 2.289, 4.448], [5.577, 1.521, 6.7], [2.725, 5.122, 9.239], [4.642, 0.21, 1.259], [0.678, 7.905, 5.317], [7.433, 7.268, 8.933]], "Ti": [[2.297, 7.948, 7.508], [7.871, 7.281, 4.07]]}}, "run_times": ["a learned potential's quench at 7 K/ps in LAMMPS, 4 melts to a run, 4 runs (399 to 402 atoms): 3,214 to 5,172 s each on 4 vCPUs (AMD EPYC, Intel Xeon).", "a learned potential's quench of 6 small cells in LAMMPS (81 atoms): 313 s on 4 vCPUs (AMD EPYC).", "r²SCAN relaxation, 6 runs (78 to 81 atoms): 20 to 57 s each on 16 vCPUs (AMD EPYC, Intel Xeon).", "r²SCAN single point, 6 runs (78 to 81 atoms): 7 to 11 s each on 16 vCPUs (AMD EPYC).", "HSE06 single point, 6 runs (78 to 81 atoms): 13 to 31 s each on 16 vCPUs (AMD EPYC, Intel Xeon)."]}